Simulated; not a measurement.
{"material": "F-43m ZnSe(110) on Fm-3m Na₂O(110)", "family": "junctions of semiconductors and insulators", "design": {"substrate": "Na2O", "film": "ZnSe", "fit": 1}, "method": "One abrupt interface between two stoichiometric slabs in vacuum, at 0 K, with the film strained to the substrate. Each crystal was relaxed beforehand in r²SCAN+rVV10 in VASP. The learned potential PET-MAD ranked its faces and endings, and with D3 chose the arrangement, and but for a ferromagnet set the film's thinning and inner displacements and each slab's far face, which DFT holds as they are. r²SCAN+rVV10 in our DFT code (PAW, 480 eV, dipole correction) relaxed up to 6 Å on each side of the interface, and the same atoms of each slab alone, for up to three pairs of endings. The values are those of the pair with the highest work of separation less what its two cuts cost in the potential. Band edges are those of the unstrained bulk crystals in HSE06, plus any spin–orbit shift from r²SCAN in VASP, lined up by the atoms' potentials in each slab's middle, and followed to the interface along any field there.", "check_against_measurements": {"summary": "The valence offsets were compared with published measurements on 103 pairs, whatever face was measured, and the conduction offsets on 40, many of them derived from measured gaps. They were 0.91 and 0.93 eV off (root mean square). Half of the valence offsets were within 0.38 eV, but 19 missed by over 1 eV, and the worst by 3.9 eV. Sorted afterwards, those with a face that is said to be made neutral by a partly filled plane, or with a warning of a field, did no better than predicting no change, and those with a gap of over 6 eV were about 1.2 eV off. The work and the dipole are unchecked. About a fifth of the library was added after this comparison: most of its magnets, ordered alloys and semimetals, every crystal of over 24 atoms, and those with Pr, Nd or a noble gas.", "properties": {"valence offset": {"bar": "missed, with a mean error in a change of 0.92 eV, against a bar of 0.35 and 1.76 for predicting no change", "least_change_taken_as_resolved": "0.95 eV"}, "conduction offset": {"bar": "missed, with a mean error in a change of 0.70 eV, against a bar of 0.35 and 1.42 for predicting no change", "least_change_taken_as_resolved": "0.95 eV"}}}, "known_limit": "Our DFT code often warns that a k-mesh, which is shifted off Γ, lacks the crystal's symmetry. For 107 bulk crystals with that warning, the HSE06 gaps were within 0.1 eV of VASP's. Its effect on the slabs is untested.", "warnings": ["Nothing tests whether the two crystals would react, or whether this interface could be grown. Other faces, endings or oxygen contents can give very different values."], "substrate": {"formula": "Na2O", "space_group": "Fm-3m", "lattice_lengths_A": [5.461, 5.461, 5.461], "face": "(110)", "cells_in_the_ending": 1, "outer_planes_before_relaxing": "Na₂O, Na₂O at 1.9 Å", "hse06_gap_eV": 3.59, "spin_orbit_coupling_included": false, "bare_ionisation_energy_eV": 4.77, "bare_electron_affinity_eV": 1.18}, "film": {"formula": "ZnSe", "space_group": "F-43m", "lattice_lengths_A": [5.645, 5.645, 5.645], "face": "(110)", "cells_in_the_ending": 1, "outer_planes_before_relaxing": "ZnSe, ZnSe at 2.0 Å", "hse06_gap_eV": 2.34, "spin_orbit_coupling_included": true, "bare_ionisation_energy_eV": 6.16, "bare_electron_affinity_eV": 3.81}, "fit": "1 cell of ZnSe(110) on 1 of Na₂O(110), with [1-10] along [1-10], in 21.1 Å² and 50 atoms; the film is strained by −3.2% and −3.2% in the plane and +2.6% along its normal", "values": {"valence_offset_eV": 1.91, "conduction_offset_eV": 0.66, "work_of_separation_J_per_m2": 1.34, "shortest_distance_across_A": 1.99, "interface_dipole_eV": 3.3, "alignment": "staggered (type II), with the lower conduction edge in Na₂O and the higher valence edge in ZnSe"}, "standard_errors": {}, "definitions": {"valence_offset_eV": "The film's valence edge less the substrate's.", "conduction_offset_eV": "The film's conduction edge less the substrate's.", "work_of_separation_J_per_m2": "The energy to part the interface into two relaxed slabs, with the film still strained.", "shortest_distance_across_A": "The shortest distance between an atom of the substrate and one of the film.", "interface_dipole_eV": "How far joining raises the film's levels against the substrate's, from where a common vacuum level puts them."}, "search": ["the learned potential PET-MAD, with D3's dispersion, relaxed 32 placings, and has a work of separation of 1.56 J/m² for this one", "Na₂O ends, before relaxing and in one cell of its face, in Na₂O, Na₂O at 1.9 Å", "ZnSe ends, before relaxing and in one cell of its face, in ZnSe, ZnSe at 2.0 Å"], "other_endings": [], "bonding": "shortest distance across 1.99 Å (Zn–O, the film's atom first); contacts within 1.17 times their covalent radii and 0.7 Å of both atoms' shortest: Zn–O 4.7 per nm² at 1.99 Å, Se–Na 9.5 per nm² at 2.63–2.74 Å", "structure": {"cell_A": [[3.862, 0.0, 0.0], [0.0, 5.461, 0.0], [0.0, 0.0, 51.2]], "symbols": "Na Na O Na Na O Na Na O Na Na O Na Na O Na Na O Na Na O Na Na O Na Na O Na Na O Zn Se Zn Se Zn Se Zn Se Zn Se Zn Se Zn Se Zn Se Zn Se Zn Se", "substrate_atoms": 30, "positions_from_the_learned_potential_A": [[0.0, 3.99, 6.6], [0.0, 1.46, 6.59], [1.93, 2.73, 6.75], [1.93, 1.36, 8.57], [1.93, 4.1, 8.57], [0.0, 5.46, 8.48], [3.86, 4.09, 10.48], [0.0, 1.37, 10.48], [1.93, 2.73, 10.5], [1.93, 1.37, 12.4], [1.93, 4.1, 12.4], [0.0, 0.0, 12.4], [0.0, 4.1, 14.33], [0.0, 1.37, 14.33], [1.93, 2.73, 14.33], [1.93, 1.37, 16.26], [1.93, 4.1, 16.26], [0.0, 0.0, 16.26], [0.0, 4.1, 18.19], [0.0, 1.37, 18.19], [1.93, 2.73, 18.19], [1.93, 1.37, 20.12], [1.93, 4.11, 20.06], [0.0, 0.0, 20.14], [0.0, 4.05, 21.94], [0.0, 1.38, 22.09], [1.93, 2.75, 22.03], [1.93, 1.46, 24.26], [1.93, 4.32, 23.65], [0.0, 0.08, 23.97], [1.94, 1.75, 43.94], [0.01, 0.59, 44.61], [0.01, 4.92, 42.46], [1.94, 3.47, 42.32], [1.94, 2.14, 40.28], [0.01, 0.71, 40.34], [0.01, 4.89, 38.27], [1.94, 3.47, 38.27], [1.94, 2.16, 36.22], [0.01, 0.74, 36.22], [0.01, 4.89, 34.18], [1.94, 3.47, 34.18], [1.94, 2.16, 32.13], [0.01, 0.74, 32.13], [0.01, 4.92, 30.03], [1.94, 3.5, 30.14], [1.94, 2.15, 28.16], [0.01, 0.74, 27.97], [0.0, 4.89, 25.83], [1.94, 3.46, 26.15]], "relaxed_positions_A": [[0.0, 3.99, 6.6], [0.0, 1.46, 6.59], [1.93, 2.73, 6.75], [1.93, 1.36, 8.57], [1.93, 4.1, 8.57], [0.0, 5.46, 8.48], [3.86, 4.09, 10.48], [0.0, 1.37, 10.48], [1.93, 2.73, 10.5], [1.93, 1.37, 12.4], [1.93, 4.1, 12.4], [0.0, 0.0, 12.4], [0.0, 4.1, 14.33], [0.0, 1.37, 14.33], [1.93, 2.73, 14.33], [1.93, 1.37, 16.26], [1.93, 4.1, 16.26], [0.0, 0.0, 16.26], [0.0, 4.1, 18.19], [0.0, 1.37, 18.19], [1.93, 2.73, 18.19], [1.93, 1.38, 20.16], [1.93, 4.11, 20.08], [0.0, 0.01, 20.13], [0.0, 4.08, 21.98], [0.0, 1.41, 22.18], [1.93, 2.77, 22.02], [1.93, 1.38, 24.41], [1.93, 4.26, 23.72], [0.0, 0.04, 24.02], [1.93, 1.74, 44.03], [0.0, 0.58, 44.7], [0.0, 4.91, 42.56], [1.93, 3.46, 42.41], [1.93, 2.13, 40.38], [0.0, 0.7, 40.44], [0.0, 4.88, 38.37], [1.93, 3.46, 38.37], [1.93, 2.15, 36.32], [0.0, 0.73, 36.32], [0.0, 4.88, 34.27], [1.93, 3.46, 34.27], [1.93, 2.15, 32.23], [0.0, 0.73, 32.23], [0.0, 4.92, 30.13], [1.93, 3.49, 30.22], [1.93, 2.14, 28.25], [0.0, 0.72, 28.04], [0.0, 4.87, 25.91], [1.93, 3.44, 26.22]], "largest_force_eV_per_A": 0.053}, "run_times": ["structure search with the learned potential PET-MAD and D3 (50 atoms): 116 s on 16 vCPUs (AMD EPYC).", "r²SCAN+rVV10 potentials and edges of a bulk crystal in our DFT code, 2 runs (2 to 3 atoms): 5 to 9 s each on 16 vCPUs (AMD EPYC, Intel Xeon).", "HSE06 band edges of a bulk crystal in our DFT code, 2 runs (2 to 3 atoms): 6 s each on 16 vCPUs (AMD EPYC, Intel Xeon).", "r²SCAN+rVV10 relaxation of a slab in our DFT code, 3 runs (20 to 50 atoms): 15 to 176 s each on 16 vCPUs (AMD EPYC).", "r²SCAN+rVV10 single point of a slab in our DFT code, 3 runs (20 to 50 atoms): 10 to 56 s each on 16 vCPUs (AMD EPYC, Intel Xeon)."]}